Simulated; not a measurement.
{"series": "Adsorption of the radicals CH3, NH2, OH and F on fluorinated monoclinic HfO₂(001), with 7.6 bridging F per nm²", "what_changes": "the element", "about": "These values are gathered from the members' own records, and the series may have further members that aren't given here. A pair of members is compared in the methods that have both. The methods disagree on it if two put it in opposite orders, each by more than any stated margin, and it's otherwise too close to tell if one is within that margin. Signs are counted likewise. A percentage is null where the mean size is within the margin. Agreement between methods doesn't show that they're right.", "quantities": [{"quantity": "adsorption energy, in eV", "methods_and_checks": ["Plane-wave PAW DFT, with one adsorbate in a periodic slab's cell. A learned potential proposed the poses, r²SCAN+rVV10 relaxed the best, and the other functionals took its lowest structure, which they relaxed again on metals and left as it was elsewhere, so another form may be lower in them. Each value is for the lowest structure found in which the adsorbate stays whole, counted from the clean slab and the free adsorbate, and is negative for binding. A member that reacted in every start, or in effect in its lowest structure, is missing. Reactions weren't searched for and no barrier was calculated, so a member with no remark on a lower product may be only metastable too. Members can also differ in their cell, as each one's coverage shows, and unlike surfaces in their slab's thickness and in how fully they're ended."], "members": [{"member": "NH2", "note": "0.9 per nm²; N bonded to the surface's Hf at 2.31 Å, hydrogen-bonded; counted from a metastable form of the clean slab; its class is unchecked against measurements", "r²SCAN+rVV10": -1.37, "rev-vdW-DF2": -1.26, "RPBE-D3": -1.1, "HSE06-D3": -1.28, "ωB97M-V": -1.34}, {"member": "OH", "note": "0.9 per nm²; O bonded to the surface's Hf at 2.11 Å; counted from a metastable form of the clean slab; its class is unchecked against measurements", "r²SCAN+rVV10": -1.39, "rev-vdW-DF2": -1.49, "RPBE-D3": -1.2, "HSE06-D3": -1.11, "ωB97M-V": -1.08}, {"member": "F", "note": "0.9 per nm²; F bonded to the surface's Hf at 1.92 Å; counted from a metastable form of the clean slab; its class is unchecked against measurements", "r²SCAN+rVV10": -2.31, "rev-vdW-DF2": -2.34, "RPBE-D3": -2.04, "HSE06-D3": -2.0, "ωB97M-V": -2.08}], "agreement": {"margin": 0.05, "all methods": {"on_each_member's_sign": {"agree": 3, "disagree": 0}, "on_each_pair's_order": {"agree": 2, "disagree": 1}}, "rev-vdW-DF2 against r²SCAN+rVV10": {"on_each_member's_sign": {"agree": 3, "disagree": 0}, "on_each_pair's_order": {"agree": 2, "disagree": 0, "too_close_to_tell": 1}, "mean_difference": -0.00667, "mean_absolute_difference_as_percent_of_the_mean_size": 4.7, "mean_absolute_difference_in_changes_between_members_as_percent_of_their_mean_size": 22.3}, "RPBE-D3 against r²SCAN+rVV10": {"on_each_member's_sign": {"agree": 3, "disagree": 0}, "on_each_pair's_order": {"agree": 2, "disagree": 0, "too_close_to_tell": 1}, "mean_difference": 0.243, "mean_absolute_difference_as_percent_of_the_mean_size": 14.4, "mean_absolute_difference_in_changes_between_members_as_percent_of_their_mean_size": 8.5}, "HSE06-D3 against r²SCAN+rVV10": {"on_each_member's_sign": {"agree": 3, "disagree": 0}, "on_each_pair's_order": {"agree": 2, "disagree": 0, "too_close_to_tell": 1}, "mean_difference": 0.227, "mean_absolute_difference_as_percent_of_the_mean_size": 13.4, "mean_absolute_difference_in_changes_between_members_as_percent_of_their_mean_size": 23.4}, "ωB97M-V against r²SCAN+rVV10": {"on_each_member's_sign": {"agree": 3, "disagree": 0}, "on_each_pair's_order": {"agree": 2, "disagree": 0, "too_close_to_tell": 1}, "mean_difference": 0.19, "mean_absolute_difference_as_percent_of_the_mean_size": 11.2, "mean_absolute_difference_in_changes_between_members_as_percent_of_their_mean_size": 29.8}}}]}